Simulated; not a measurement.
{"material": "Fm-3m Cu(100) on Pbca PdSe₂(001)", "family": "metals on semiconductors and insulators", "design": {"substrate": "PdSe2", "film": "Cu", "fit": 1}, "method": "One abrupt interface between two stoichiometric slabs in vacuum, at 0 K, with the film strained to the substrate. Indices are on the axes of each space group's standard setting. Each crystal was relaxed beforehand in r²SCAN+rVV10 in VASP. The learned potential PET-MAD ranked its faces and endings, and with D3 chose the arrangement, and but for magnetic metals and some other magnets set the film's thinning and inner displacements and each slab's far face, which DFT holds as they are. r²SCAN+rVV10 in our DFT code (PAW, 480 eV, dipole correction) relaxed up to 6 Å on each side of the interface, and the same atoms of each slab alone, for up to three pairs of endings. The values are those of the pair with the highest work of separation less the cost of its two cuts, which is the potential's less what the bare slabs gain in DFT. Band edges are those of the unstrained bulk crystals in HSE06, plus any spin–orbit shift, lined up by the atoms' potentials in each slab's middle, and followed to the interface along any field there. The spin–orbit shifts of PdSe₂ are HSE06's own, on that build. They're how far the whole zone's edges move, against the mean potential, when the coupling is turned on.", "check_against_measurements": {"summary": "The barriers were compared with published measurements on 249 pairs, whatever face was measured and with a pair's two barriers related by its measured gap, and were 0.45 eV off for electrons and 0.53 for holes (root mean square), with the largest misses on wide gaps. Their differences between two substrates under one metal beat predicting none, though for electrons only narrowly without the gaps of over 5 eV, but those between two metals on one substrate didn't: they were 0.44 eV off against 0.38, though 70% of those measured at 0.2 eV or more had the right sign. The works were compared with those of 62 pairs, mostly from liquid drops on ceramics or glass and then raised by 28% (the median by which the solid metals' calculated surface energies exceed their liquids' measured surface tensions), and were 0.76 J/m² too high on average, most of all on nitrides, SiC and diamond, and their differences were worse than predicting none (1.04 against 0.54 J/m²). The dipole is unchecked. Where two metals' barriers were calculated to differ by 0.65 eV or more, the measured difference was typically a third of that, so a ranking of metals is the calculation's, and may not hold in real contacts. The 25 electron barriers that were calculated at 0.6 eV or less, with 1.5 eV or more for holes, were 0.5 eV too low on average. About a fifth of the library was added after this comparison: most of its magnets, ordered alloys and semimetals, every crystal of over 24 atoms, and those with Pr, Nd or a noble gas. Eleven electron barriers with those metals, seven of them Cr's, were then 0.77 eV off, or 0.43 without Cr on BN, which was 2.2 eV too low. Three more were stopped unfinished.", "properties": {"electron barrier": {"bar": "missed, with an error in a change of substrate of 0.63 eV, against a bar of 0.40 and 1.31 for predicting no change", "least_change_taken_as_resolved": "0.65 eV"}, "hole barrier": {"bar": "missed, with an error in a change of substrate of 0.80 eV, against a bar of 0.40 and 1.71 for predicting no change", "least_change_taken_as_resolved": "0.8 eV"}}, "failed": {"a barrier's change between two metals on one substrate": "an error of 0.44 eV, against a bar of 0.40 and 0.38 for predicting no change", "work of separation": "an error in a change of 1.04 J/m², against a bar of 0.45 and 0.54 for predicting no change"}}, "known_limit": "Against measurements of liquid metals on crystals with a gap, this method's works of separation did worse than predicting no change. They are those of ideal, clean faces, and can be many times the measured ones, above all on diamond, SiC and nitrides.", "warnings": ["Nothing tests how far the two crystals would react in time, or whether this interface could be grown. Other faces, endings or oxygen contents can give very different values."], "caution": "Some of these results are doubtful; see the notes after them.", "substrate": {"formula": "PdSe2", "space_group": "Pbca", "lattice_lengths_A": [5.777, 5.901, 7.745], "face": "(001)", "cells_in_the_ending": 1, "outer_planes_before_relaxing": "Se₂, Pd₂ at 0.7 Å, Se₂ at 1.4 Å", "on_the_relaxed_bare_face": "each element's outermost atom lies at a depth of 0.0 Å for Se and 0.8 Å for Pd", "hse06_gap_eV": 0.6, "r2scan_rvv10_gap_without_spin_orbit_coupling_eV": 0.07, "spin_orbit_coupling_included": true, "bare_ionisation_energy_eV": 5.09, "bare_electron_affinity_eV": 4.49}, "film": {"formula": "Cu", "space_group": "Fm-3m", "lattice_lengths_A": [3.569, 3.569, 3.569], "face": "(100)", "cells_in_the_ending": 1, "outer_planes_before_relaxing": "Cu, Cu at 1.8 Å", "note": "The lattice lengths are the unstrained crystal's, and the bare levels the strained film's.", "bare_work_function_eV": 4.56}, "fit": "5 cells of Cu(100) on 1 of PdSe₂(001), with [031] along [100], in 34.1 Å² and 71 atoms; the film is strained by +4.6% and +2.4% in the plane and −5.2% along its normal", "values": {"electron_barrier_eV": 0.26, "hole_barrier_eV": 0.34, "work_of_separation_J_per_m2": 1.49, "shortest_distance_across_A": 2.41, "interface_dipole_eV": -0.19}, "standard_errors": {"electron_barrier_eV": 0.2, "hole_barrier_eV": 0.2, "interface_dipole_eV": 0.2}, "definitions": {"electron_barrier_eV": "The substrate's conduction edge less the Fermi level.", "hole_barrier_eV": "The Fermi level less the substrate's valence edge.", "work_of_separation_J_per_m2": "The energy to part the interface into two relaxed slabs, with the film still strained.", "shortest_distance_across_A": "The shortest distance between an atom of the substrate and one of the film.", "interface_dipole_eV": "How far joining raises the film's levels against the substrate's, from where a common vacuum level puts them.", "standard_errors": "Rough allowances for tied endings, a field in a slab, charge in r²SCAN's bands or a semimetal's gap on the k-mesh. They aren't statistical, and leave out the method's own error."}, "search": ["the learned potential PET-MAD, with D3's dispersion, relaxed 32 placings, and has a work of separation of 1.74 J/m² for this one", "PdSe₂ ends, before relaxing and in one cell of its face, in Se₂, Pd₂ at 0.7 Å, Se₂ at 1.4 Å"], "other_endings": [], "bonding": "shortest distance across 2.41 Å (Cu–Se, the film's atom first); contacts within 1.17 times their covalent radii and 0.7 Å of both atoms' shortest: Cu–Se 17.6 per nm² at 2.41–2.54 Å, Cu–Pd 14.7 per nm² at 2.68–3.03 Å", "structure": {"cell_A": [[5.777, 0.0, 0.0], [0.0, 5.901, 0.0], [0.0, 0.0, 46.08]], "symbols": "Se Se Pd Pd Se Se Se Se Pd Pd Se Se Se Se Pd Pd Se Se Se Se Pd Pd Se Se Se Se Pd Pd Se Se Se Se Pd Pd Se Se Cu Cu Cu Cu Cu Cu Cu Cu Cu Cu Cu Cu Cu Cu Cu Cu Cu Cu Cu Cu Cu Cu Cu Cu Cu Cu Cu Cu Cu Cu Cu Cu Cu Cu Cu", "substrate_atoms": 36, "positions_from_the_learned_potential_A": [[5.14, 5.23, 6.82], [3.53, 2.28, 6.82], [2.92, 0.04, 7.61], [5.75, 2.99, 7.61], [0.64, 0.72, 8.27], [2.25, 3.67, 8.27], [3.53, 0.69, 10.63], [5.13, 3.64, 10.63], [0.0, 0.0, 11.34], [2.89, 2.95, 11.34], [2.24, 5.2, 12.06], [0.65, 2.25, 12.06], [5.13, 5.2, 14.49], [3.53, 2.25, 14.49], [2.89, 0.0, 15.21], [0.0, 2.95, 15.21], [0.65, 0.7, 15.93], [2.24, 3.65, 15.93], [3.53, 0.7, 18.36], [5.13, 3.65, 18.36], [0.0, 0.0, 19.08], [2.89, 2.95, 19.08], [2.24, 5.2, 19.8], [0.65, 2.25, 19.8], [5.13, 5.2, 22.23], [3.53, 2.25, 22.23], [2.89, 0.0, 22.95], [0.0, 2.95, 22.95], [0.64, 0.69, 23.65], [2.24, 3.64, 23.66], [3.42, 0.45, 25.83], [4.89, 3.35, 25.88], [5.56, 5.53, 26.66], [2.86, 2.55, 27.01], [2.02, 4.86, 27.58], [0.49, 1.88, 27.28], [2.57, 0.58, 39.26], [1.99, 4.71, 37.63], [2.57, 0.58, 35.93], [2.0, 4.71, 34.27], [2.57, 0.58, 32.62], [2.0, 4.72, 30.96], [2.61, 0.63, 29.25], [3.73, 4.12, 39.26], [3.15, 2.35, 37.63], [3.73, 4.12, 35.93], [3.15, 2.35, 34.27], [3.72, 4.12, 32.62], [3.17, 2.34, 30.93], [3.77, 4.11, 29.24], [0.26, 5.3, 39.26], [5.46, 3.53, 37.63], [0.26, 5.3, 35.93], [5.46, 3.53, 34.27], [0.26, 5.3, 32.62], [5.44, 3.53, 30.95], [0.23, 5.28, 29.29], [1.41, 2.94, 39.26], [0.84, 1.17, 37.63], [1.42, 2.94, 35.93], [0.84, 1.17, 34.27], [1.42, 2.94, 32.61], [0.84, 1.16, 30.96], [1.41, 2.94, 29.31], [4.88, 1.76, 39.26], [4.3, 5.89, 37.63], [4.88, 1.76, 35.93], [4.31, 5.89, 34.27], [4.88, 1.76, 32.62], [4.3, 5.89, 30.94], [4.85, 1.77, 29.23]], "relaxed_positions_A": [[5.14, 5.23, 6.82], [3.53, 2.28, 6.82], [2.92, 0.04, 7.61], [5.75, 2.99, 7.61], [0.64, 0.72, 8.27], [2.25, 3.67, 8.27], [3.53, 0.69, 10.63], [5.13, 3.64, 10.63], [0.0, 0.0, 11.34], [2.89, 2.95, 11.34], [2.24, 5.2, 12.06], [0.65, 2.25, 12.06], [5.13, 5.2, 14.49], [3.53, 2.25, 14.49], [2.89, 0.0, 15.21], [0.0, 2.95, 15.21], [0.65, 0.7, 15.93], [2.24, 3.65, 15.93], [3.53, 0.7, 18.36], [5.13, 3.65, 18.36], [0.0, 0.0, 19.08], [2.89, 2.95, 19.08], [2.24, 5.2, 19.8], [0.65, 2.25, 19.8], [5.13, 5.2, 22.23], [3.53, 2.25, 22.23], [2.89, 0.0, 22.95], [0.0, 2.95, 22.95], [0.65, 0.69, 23.67], [2.24, 3.64, 23.66], [3.51, 0.54, 25.73], [4.86, 3.38, 25.88], [5.57, 5.52, 26.68], [2.9, 2.51, 27.08], [1.99, 4.82, 27.71], [0.49, 1.87, 27.3], [2.57, 0.59, 39.32], [2.0, 4.72, 37.69], [2.57, 0.59, 36.0], [2.0, 4.72, 34.34], [2.58, 0.59, 32.66], [2.0, 4.73, 30.98], [2.64, 0.66, 29.26], [3.73, 4.13, 39.32], [3.15, 2.36, 37.69], [3.73, 4.13, 36.0], [3.15, 2.36, 34.34], [3.72, 4.13, 32.66], [3.17, 2.34, 30.97], [3.77, 4.1, 29.28], [0.26, 5.31, 39.32], [5.46, 3.54, 37.69], [0.26, 5.31, 36.0], [5.46, 3.54, 34.34], [0.26, 5.31, 32.66], [5.45, 3.54, 30.99], [0.21, 5.29, 29.32], [1.42, 2.95, 39.32], [0.84, 1.18, 37.69], [1.42, 2.95, 36.0], [0.84, 1.18, 34.34], [1.42, 2.95, 32.65], [0.84, 1.18, 30.98], [1.41, 2.95, 29.33], [4.88, 1.77, 39.32], [4.31, 5.9, 37.69], [4.89, 1.77, 36.0], [4.31, 5.9, 34.34], [4.89, 1.77, 32.66], [4.31, 5.9, 30.97], [4.86, 1.78, 29.26]], "largest_force_eV_per_A": 0.014}, "notes_on_the_results": {"warnings": ["The Fermi level has reached r²SCAN's own valence band, whose carriers hold it back, so the barriers are less sure. The edges are read just behind the relaxed atoms.", "The comparison with measurements had no search of the whole zone, and took every spin–orbit shift from r²SCAN, so it doesn't test how the edges of PdSe₂ are found here."]}, "run_times": ["structure search with the learned potential PET-MAD and D3 (71 atoms): 113 s on 16 vCPUs (AMD EPYC).", "r²SCAN+rVV10 potentials and edges of a bulk crystal in our DFT code (12 atoms): 7 s on 16 vCPUs (AMD EPYC).", "HSE06 band edges of a bulk crystal in our DFT code (12 atoms): 19 s on 16 vCPUs (AMD EPYC).", "r²SCAN+rVV10 relaxation of a slab in our DFT code, 3 runs (35 to 71 atoms): 56 to 444 s each on 16 vCPUs (AMD EPYC).", "r²SCAN+rVV10 single point of a slab in our DFT code, 3 runs (35 to 71 atoms): 42 to 202 s each on 16 vCPUs (AMD EPYC).", "HSE06 band edges of PdSe₂, at listed points and over the zone, in our DFT code (12 atoms): 21 s on 16 vCPUs (AMD EPYC).", "HSE06 band edges of PdSe₂ over the zone, without and with spin–orbit coupling, each started from r²SCAN, in our DFT code (12 atoms): 339 s on 16 vCPUs (Intel Xeon)."]}